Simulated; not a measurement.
{"formula": "Ca4Ag5Ge3", "space_group": "Cm", "property": "orbital make-up of the electronic states", "method": {"name": "r²SCAN, with Löwdin's projections of the states", "program": "our DFT code", "known_error": "In our tests on 61 crystals, our DFT code and VASP agreed within 0.05 eV on a centre and 1 point on a share nine times in ten, but another choice of orbitals often changes a share by 10 to 60% of itself, and typically moves a centre by 0.1 eV, or by 0.3 for an early metal's d and 0.7 for a metal's p."}, "notes": ["Our DFT code projects the states on free atoms' orbitals, made orthogonal by Löwdin's method, and our own script averages over energy, so counts and shares are approximate.", "A shell's centre is the mean energy of the middle 80% of its filled states, over all its element's atoms, and its marks are the means around their 10% and 90% points. Its count includes its share of the bonds, so a formally empty shell has one too.", "Energies are from the Fermi level, and states are counted down to −12 eV, or −17 for Ge 4s and Ge 4p. A shell may have gaps between its marks, so its centre is a mean and needn't be a level. Weight in a distant band can pull a mark far out, and the centre too.", "Densities of states are of both spins, and are converged to about 5%, except beside narrow peaks and in dips. Those at the Fermi level are averaged over about 0.1 eV, so beside a steep edge they take in its tail.", "The rest of the states lies in shells that aren't named, such as most elements' outer s, or in no orbital, as between the atoms. Most metals' empty p shells aren't projected on, so their neighbours' counts and shares take in part of that weight.", "The empty d shell of Ca is projected on for the shares, and not for the counts.", "The d shell of Ca is wide enough to take in part of the neighbours' states, so its weight at the Fermi level can be too high."], "structure": {"cell": {"a": 10.708, "b": 4.608, "c": 10.67, "beta": 94.97}, "sites": [["Ca", "2a", 0, 0, 0], ["Ca", "2a", 0.2085, 0, 0.2901], ["Ca", "2a", 0.4985, 0, 0.5037], ["Ca", "2a", 0.704, 0, 0.794], ["Ag", "2a", 0.2007, 0, 0.5856], ["Ag", "2a", 0.4125, 0, 0.7954], ["Ag", "2a", 0.4898, 0, 0.192], ["Ag", "2a", 0.7208, 0, 0.0874], ["Ag", "2a", 0.9139, 0, 0.3036], ["Ge", "2a", 0.2923, 0, 1.0017], ["Ge", "2a", 0.7985, 0, 0.5162], ["Ge", "2a", 0.9851, 0, 0.6991]], "relaxed_in": "r²SCAN", "starting_structure": "a guess, made by putting other elements into another crystal's structure, and relaxing or resizing it with learned potentials"}, "values": {"filled_shells": {"Ag 4d": {"electrons_per_atom": 9.8, "centre_eV": -5.25, "lower_mark_eV": -5.8, "upper_mark_eV": -4.2}, "Ge 4s": {"electrons_per_atom": 1.7, "centre_eV": -8.56, "lower_mark_eV": -10.2, "upper_mark_eV": -3.3}, "Ge 4p": {"electrons_per_atom": 3.7, "centre_eV": -2.54, "lower_mark_eV": -5.6, "upper_mark_eV": -0.7}}, "states_at_the_fermi_level_per_eV_per_atom": 0.31, "mean_states_per_eV_per_atom_in_ranges_from_the_fermi_level": {"−1.5 to 0 eV": 0.36, "−0.3 to 0 eV": 0.21, "0 to 0.3 eV": 0.34, "0 to 1.5 eV": 0.4}, "shares_at_the_fermi_level_percent": {"Ca 3d": 35, "Ge 4p": 25, "Ag 4d": 5, "Ge 4s": 2, "the rest": 34}, "states_at_the_fermi_level_per_eV_per_atom_of_its_element": {"Ca 3d": 0.32, "Ag 4d": 0.034, "Ge 4s": 0.021, "Ge 4p": 0.31}}, "ground_state": {"method": "r²SCAN", "program": "our DFT code", "energy_above_hull_meV_per_atom": 14, "magnetic_order": "none"}, "notes_on_the_results": {"notes": ["Within 1.5 eV of the Fermi level the density of states, per eV and atom and averaged over about 0.1 eV, is highest (0.59) at +1.15 eV. Within 1.5 eV of the Fermi level it is lowest (0.20) at −0.20 eV."]}, "run_times": {"this_property": ["Our DFT code, r²SCAN single point with density of states, 2 runs (12 atoms, 324 k-points, 1,792-point k-mesh for the density of states): 2.1 to 2.3 min each on 16 vCPUs (AMD EPYC).", "Of these, the runs added for the analysis of the shells (methods run: r²SCAN) used 36 vCPU-minutes.", "Of these, the runs added for the analysis of the Fermi level (methods run: r²SCAN) used 34 vCPU-minutes.", "A calculation may also rest on runs that weren't added for it."]}}